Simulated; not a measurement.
{"formula": "Zr2Pd3", "space_group": "I4/mmm", "property": "Bader charges", "method": {"name": "r²SCAN, with Bader's analysis of the density", "program": "our DFT code", "known_error": "In our tests on over 100 crystals, our DFT code's and VASP's mean charges of an element differed by 0.01 e in the median, and by about 0.3 e at most, in perchlorates, where our DFT code's match a calculation with all the electrons."}, "notes": ["Sites are numbered by element in the order of the structure's list, and are given only where an element's atoms differ by 0.05 e or more.", "A Bader charge is not an oxidation state: in a salt it's usually smaller, and in an alloy it also counts how the atoms share the space.", "Our own script averages the atoms' charges, and gives any maximum of the density on a bond between two like atoms of a non-metal or metalloid to those atoms.", "Electrons between the atoms, as in an electride, count as an atom's unless the density has a maximum there."], "values": {"mean_charges_e": {"Zr": 1.69, "Pd": -1.13}, "charges_of_unlike_sites_e": {"Pd1": -1.41, "Pd2": -0.98}, "mean_basin_volumes_Å3": {"Zr": 13.6, "Pd": 20.6}}, "structure": {"cell": {"a": 3.461, "c": 14.864}, "sites": [["Zr", "4e", 0, 0, 0.3896], ["Pd", "2a", 0, 0, 0], ["Pd", "4e", 0, 0, 0.1974]], "relaxed_in": "r²SCAN", "starting_structure": "a guess, made by putting other elements into another crystal's structure, and relaxing or resizing it with learned potentials"}, "ground_state": {"method": "r²SCAN", "program": "our DFT code", "energy_above_hull_meV_per_atom": 25, "magnetic_order": "none"}, "run_times": {"this_property": ["Our DFT code, r²SCAN single point with Bader charges (5 atoms, 1,125 k-points): 13 s on 4 vCPUs (AMD EPYC)."]}}